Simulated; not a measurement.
{"material": "P-4m2 Si₃Ge(112) [diamond structure (110)] on Pnma GdAlO₃(001)", "family": "junctions of semiconductors and insulators", "design": {"substrate": "GdAlO3", "film": "Si3Ge", "fit": 1}, "method": "One abrupt interface between two stoichiometric slabs in vacuum, at 0 K, with the film strained to the substrate. Indices are on the axes of each space group's standard setting. Each crystal was relaxed beforehand in r²SCAN+rVV10 in VASP. The learned potential PET-MAD ranked its faces and endings, and with D3 chose the arrangement, and but for magnetic metals and some other magnets set the film's thinning and inner displacements and each slab's far face, which DFT holds as they are. r²SCAN+rVV10 in our DFT code (PAW, 480 eV, dipole correction) relaxed up to 6 Å on each side of the interface, and the same atoms of each slab alone, for up to three pairs of endings. The values are those of the pair with the highest work of separation less the cost of its two cuts, which is the potential's less what the bare slabs gain in DFT. Band edges are those of the unstrained bulk crystals in HSE06, plus any spin–orbit shift from r²SCAN in VASP, lined up by the atoms' potentials in each slab's middle, and followed to the interface along any field there.", "check_against_measurements": {"summary": "The valence offsets were compared with published measurements on 103 pairs, whatever face was measured, and the conduction offsets on 40, many of them derived from measured gaps. They were 0.91 and 0.93 eV off (root mean square). Half of the valence offsets were within 0.38 eV, but 19 missed by over 1 eV, and the worst by 3.9 eV. Sorted afterwards, those with a face that is said to be made neutral by a partly filled plane, or with a warning of a field, did no better than predicting no change, and those with a gap of over 6 eV were about 1.2 eV off. The work and the dipole are unchecked. About a fifth of the library was added after this comparison: most of its magnets, ordered alloys and semimetals, every crystal of over 24 atoms, and those with Pr, Nd or a noble gas.", "properties": {"valence offset": {"bar": "missed, with a mean error in a change of 0.92 eV, against a bar of 0.35 and 1.76 for predicting no change", "least_change_taken_as_resolved": "0.95 eV"}, "conduction offset": {"bar": "missed, with a mean error in a change of 0.70 eV, against a bar of 0.35 and 1.42 for predicting no change", "least_change_taken_as_resolved": "0.95 eV"}}}, "known_limit": "Where our DFT code holds a lanthanide's 4f shell in the core, it uses pslibrary's PAW files with an added f projector. That projector was set by agreement with VASP, so a repeat in VASP isn't wholly independent.", "warnings": ["The 4f electrons of Gd are held in the core, as for a trivalent atom, by pslibrary's PAW files with an added f projector that was set by agreement with VASP.", "Si₃Ge is a small ordered cell, which stands for a crystal whose mixed atoms are usually disordered. Its gap and band edges may differ from a random one's by a few tenths of an eV.", "Nothing tests how far the two crystals would react in time, or whether this interface could be grown. Other faces, endings or oxygen contents can give very different values."], "caution": "Some of these results are doubtful; see the notes after them.", "substrate": {"formula": "GdAlO3", "space_group": "Pnma", "lattice_lengths_A": [5.278, 7.403, 5.214], "face": "(001)", "cells_in_the_ending": 1, "outer_planes_before_relaxing": "O₂, O at 0.7 Å, Gd₂Al₂ at 1.1 Å, O at 1.5 Å", "on_the_relaxed_bare_face": "each element's outermost atom lies at a depth of 0.0 Å for O, 0.8 Å for Gd and 1.0 Å for Al", "hse06_gap_eV": 6.84, "r2scan_rvv10_gap_without_spin_orbit_coupling_eV": 5.81, "spin_orbit_coupling_included": true, "bare_ionisation_energy_eV": 7.67, "bare_electron_affinity_eV": 0.83}, "film": {"formula": "Si3Ge", "space_group": "P-4m2", "lattice_lengths_A": [3.868, 3.868, 5.496], "face": "(112)", "cells_in_the_ending": 1, "outer_planes_before_relaxing": "Si₃Ge, Si₃Ge at 2.0 Å", "on_the_relaxed_bare_face": "each element's outermost atom lies at a depth of 0.0 Å for Ge and 0.2 Å for Si", "note": "The lattice lengths are the unstrained crystal's, and the bare levels the strained film's.", "hse06_gap_eV": 0.82, "r2scan_rvv10_gap_without_spin_orbit_coupling_eV": 0.47, "spin_orbit_coupling_included": true, "bare_ionisation_energy_eV": 5.23, "bare_electron_affinity_eV": 4.4}, "fit": "1 cell of Si₃Ge(112) on 1 of GdAlO₃(001), with [1-10] along [100], in 39.1 Å² and 122 atoms; the film is strained by −3.5% and −4.5% in the plane and +2.7% along its normal", "values": {"valence_offset_eV": 4.71, "conduction_offset_eV": -1.3, "work_of_separation_J_per_m2": 2.01, "shortest_distance_across_A": 1.77, "interface_dipole_eV": 2.27, "alignment": "straddling (type I), with the lower conduction edge in Si₃Ge and the higher valence edge in Si₃Ge"}, "standard_errors": {}, "definitions": {"valence_offset_eV": "The film's valence edge less the substrate's.", "conduction_offset_eV": "The film's conduction edge less the substrate's.", "work_of_separation_J_per_m2": "The energy to part the interface into two relaxed slabs, with the film still strained.", "shortest_distance_across_A": "The shortest distance between an atom of the substrate and one of the film.", "interface_dipole_eV": "How far joining raises the film's levels against the substrate's, from where a common vacuum level puts them."}, "search": ["the learned potential PET-MAD, with D3's dispersion, relaxed 48 placings of 2 pairs of endings, and has a work of separation of 2.04 J/m² for this one", "GdAlO₃ ends, before relaxing and in one cell of its face, in O₂, O at 0.7 Å, Gd₂Al₂ at 1.1 Å, O at 1.5 Å", "Si₃Ge ends, before relaxing and in one cell of its face, in Si₃Ge, Si₃Ge at 2.0 Å", "Si₃Ge's indices are on its ordered cell's axes, and its (112) is the (110) face of its parent diamond structure", "the far face of Si₃Ge, away from the interface, is capped with hydrogen, which the count of atoms includes", "the potential has no spin, and was given Y in place of Gd"], "other_endings": ["in the same DFT with GdAlO₃ ending in O, O at 0.4 Å, O at 1.1 Å, Gd₂Al₂ at 1.5 Å (the cut goes through a plane of O₂, and leaves it partly filled, with O), which ranks 0.41 J/m² behind: valence offset +4.45 eV, conduction offset −1.56 eV, dipole +1.56 eV and work of separation 1.74 J/m², with a bare ionisation energy of 8.11 eV for GdAlO₃ and Si–O nearest across (its joined cell's furthest atom, of O, moved 0.49 Å; less sure, for states deep in a bare slab's gap)"], "bonding": "shortest distance across 1.77 Å (Si–O, the film's atom first); contacts within 1.17 times their covalent radii and 0.7 Å of both atoms' shortest: Si–O 5.1 per nm² at 1.77 Å, Ge–Gd 2.6 per nm² at 3.00 Å, Si–Gd 2.6 per nm² at 3.02 Å", "structure": {"cell_A": [[5.278, 0.0, 0.0], [0.0, 7.403, 0.0], [0.0, 0.0, 56.0]], "symbols": "O O O Gd Al Al Gd O O O O O O Gd Al Al Gd O O O O O O Gd Al Al Gd O O O O O O Gd Al Al Gd O O O O O O Gd Al Al Gd O O O O O O Gd Al Al Gd O O O O O O Gd Al Al Gd O O O Si Ge Si Si Si Ge Si Si Si Ge Si Si Si Ge Si Si Si Ge Si Si Si Ge Si Si Si Ge Si Si Si Ge Si Si Si Ge Si Si Si Ge Si Si Si Ge Si Si Si Ge Si Si H H H H", "substrate_atoms": 70, "positions_from_the_learned_potential_A": [[1.69, 3.58, 6.93], [1.69, 0.13, 6.94], [5.28, 5.55, 7.48], [2.72, 1.85, 7.77], [0.14, 7.35, 7.91], [0.14, 3.75, 7.9], [2.41, 5.55, 7.74], [5.06, 1.85, 7.98], [3.75, 3.98, 8.86], [3.76, 7.12, 8.87], [1.06, 3.98, 9.45], [1.07, 7.12, 9.45], [2.49, 1.85, 9.98], [4.99, 5.55, 10.34], [2.64, 0.0, 10.41], [2.64, 3.7, 10.41], [0.23, 1.85, 10.48], [2.77, 5.55, 10.84], [4.16, 3.37, 11.5], [4.16, 0.33, 11.5], [1.55, 3.38, 11.94], [1.55, 0.32, 11.94], [0.08, 5.55, 12.61], [2.85, 1.85, 12.96], [0.0, 0.0, 13.01], [0.0, 3.7, 13.01], [2.42, 5.55, 13.06], [5.2, 1.85, 13.4], [3.77, 4.0, 14.12], [3.77, 7.1, 14.12], [1.13, 4.0, 14.5], [1.13, 7.1, 14.5], [2.56, 1.85, 15.22], [5.06, 5.55, 15.56], [2.64, 0.0, 15.61], [2.64, 3.7, 15.61], [0.22, 1.85, 15.66], [2.72, 5.55, 16.01], [4.15, 3.4, 16.73], [4.15, 0.3, 16.73], [1.51, 3.4, 17.1], [1.51, 0.3, 17.1], [0.08, 5.55, 17.82], [2.85, 1.85, 18.17], [0.0, 0.0, 18.22], [0.0, 3.7, 18.22], [2.42, 5.55, 18.27], [5.2, 1.85, 18.62], [3.72, 4.0, 19.28], [3.72, 7.1, 19.28], [1.11, 3.97, 19.77], [1.11, 7.13, 19.77], [2.53, 1.85, 20.49], [5.02, 5.55, 20.68], [2.67, 7.39, 20.83], [2.67, 3.72, 20.83], [0.25, 1.85, 20.84], [2.73, 5.55, 21.18], [4.28, 3.54, 21.76], [4.29, 0.16, 21.76], [1.75, 3.49, 22.53], [1.75, 0.21, 22.54], [0.17, 5.55, 22.98], [2.95, 1.86, 23.6], [0.07, 0.01, 23.23], [0.07, 3.69, 23.24], [2.68, 5.55, 23.45], [5.2, 1.85, 23.35], [3.97, 3.85, 24.51], [3.97, 7.25, 24.51], [2.12, 5.62, 47.89], [3.47, 3.72, 47.88], [3.48, 0.06, 47.86], [2.07, 1.86, 47.86], [4.74, 0.06, 45.9], [0.85, 5.58, 45.9], [0.84, 1.89, 45.87], [4.72, 3.72, 45.87], [2.1, 1.92, 43.92], [3.47, 0.03, 43.91], [3.48, 3.74, 43.9], [2.1, 5.56, 43.89], [4.74, 3.77, 41.93], [0.83, 1.89, 41.92], [0.85, 5.59, 41.92], [4.74, 0.0, 41.91], [2.1, 5.62, 39.94], [3.47, 3.73, 39.93], [3.49, 0.03, 39.93], [2.1, 1.84, 39.92], [4.74, 0.06, 37.95], [0.83, 5.57, 37.94], [0.85, 1.87, 37.94], [4.74, 3.69, 37.93], [2.1, 1.9, 35.96], [3.47, 0.01, 35.95], [3.49, 3.71, 35.95], [2.1, 5.53, 35.94], [4.74, 3.74, 33.97], [0.83, 1.85, 33.96], [0.85, 5.55, 33.96], [4.74, 7.37, 33.95], [2.1, 5.58, 31.98], [3.47, 3.7, 31.97], [3.49, 7.4, 31.97], [2.1, 1.81, 31.96], [4.73, 0.03, 29.99], [0.84, 5.55, 29.98], [0.84, 1.85, 30.0], [4.74, 3.68, 29.95], [2.05, 1.88, 28.02], [3.47, 0.02, 27.98], [3.47, 3.69, 27.99], [2.1, 5.53, 27.98], [4.81, 3.75, 26.05], [1.02, 1.87, 25.89], [1.0, 5.55, 25.95], [4.85, 7.37, 26.03], [1.18, 5.62, 49.05], [4.44, 3.7, 49.07], [4.4, 0.09, 49.04], [1.13, 1.86, 49.02]], "relaxed_positions_A": [[1.69, 3.58, 6.93], [1.69, 0.13, 6.94], [5.28, 5.55, 7.48], [2.72, 1.85, 7.77], [0.14, 7.35, 7.91], [0.14, 3.75, 7.9], [2.41, 5.55, 7.74], [5.06, 1.85, 7.98], [3.75, 3.98, 8.86], [3.76, 7.12, 8.87], [1.06, 3.98, 9.45], [1.07, 7.12, 9.45], [2.49, 1.85, 9.98], [4.99, 5.55, 10.34], [2.64, 0.0, 10.41], [2.64, 3.7, 10.41], [0.23, 1.85, 10.48], [2.77, 5.55, 10.84], [4.16, 3.37, 11.5], [4.16, 0.33, 11.5], [1.55, 3.38, 11.94], [1.55, 0.32, 11.94], [0.08, 5.55, 12.61], [2.85, 1.85, 12.96], [0.0, 0.0, 13.01], [0.0, 3.7, 13.01], [2.42, 5.55, 13.06], [5.2, 1.85, 13.4], [3.77, 4.0, 14.12], [3.77, 7.1, 14.12], [1.13, 4.0, 14.5], [1.13, 7.1, 14.5], [2.56, 1.85, 15.22], [5.06, 5.55, 15.56], [2.64, 0.0, 15.61], [2.64, 3.7, 15.61], [0.22, 1.85, 15.66], [2.72, 5.55, 16.01], [4.15, 3.4, 16.73], [4.15, 0.3, 16.73], [1.51, 3.4, 17.1], [1.51, 0.3, 17.1], [0.08, 5.55, 17.82], [2.85, 1.85, 18.17], [0.0, 0.0, 18.22], [0.0, 3.7, 18.22], [2.42, 5.55, 18.27], [5.2, 1.85, 18.62], [3.75, 3.99, 19.29], [3.75, 7.12, 19.29], [1.13, 3.95, 19.74], [1.13, 7.15, 19.74], [2.57, 1.85, 20.51], [5.05, 5.55, 20.72], [2.67, 7.39, 20.83], [2.67, 3.72, 20.83], [0.24, 1.85, 20.89], [2.7, 5.55, 21.15], [4.24, 3.56, 21.82], [4.24, 0.14, 21.81], [1.7, 3.51, 22.5], [1.71, 0.19, 22.51], [0.11, 5.55, 23.03], [2.91, 1.85, 23.62], [0.05, 0.01, 23.27], [0.05, 3.69, 23.27], [2.75, 5.55, 23.48], [5.21, 1.85, 23.36], [3.97, 3.82, 24.56], [3.98, 7.28, 24.57], [2.15, 5.62, 47.94], [3.5, 3.72, 47.92], [3.51, 0.06, 47.91], [2.1, 1.87, 47.9], [4.77, 0.06, 45.95], [0.88, 5.59, 45.94], [0.87, 1.89, 45.92], [4.75, 3.72, 45.92], [2.13, 1.92, 43.96], [3.5, 0.04, 43.95], [3.51, 3.74, 43.94], [2.13, 5.56, 43.93], [4.77, 3.78, 41.97], [0.86, 1.89, 41.96], [0.88, 5.59, 41.96], [4.77, 0.0, 41.95], [2.13, 5.62, 39.98], [3.5, 3.73, 39.97], [3.52, 0.03, 39.97], [2.13, 1.84, 39.96], [4.77, 0.06, 37.99], [0.86, 5.57, 37.98], [0.88, 1.87, 37.98], [4.77, 3.69, 37.97], [2.13, 1.9, 36.0], [3.5, 0.01, 35.99], [3.52, 3.71, 35.99], [2.13, 5.53, 35.98], [4.77, 3.74, 34.01], [0.86, 1.86, 34.0], [0.88, 5.55, 34.0], [4.77, 7.37, 33.99], [2.13, 5.58, 32.02], [3.5, 3.7, 32.01], [3.52, 7.4, 32.01], [2.13, 1.81, 32.0], [4.77, 0.02, 30.03], [0.88, 5.55, 30.02], [0.87, 1.85, 30.04], [4.77, 3.68, 30.01], [2.1, 1.87, 28.07], [3.51, 0.01, 28.02], [3.51, 3.69, 28.03], [2.14, 5.53, 28.02], [4.84, 3.74, 26.1], [1.03, 1.86, 25.95], [1.03, 5.53, 25.96], [4.88, 7.36, 26.09], [1.21, 5.62, 49.09], [4.47, 3.7, 49.11], [4.43, 0.09, 49.08], [1.16, 1.86, 49.06]], "largest_force_eV_per_A": 0.01}, "notes_on_the_results": {"warnings": ["Alone, the slab of Si₃Ge has states deep in its gap, as a face that isn't fully reconstructed does. Its bare levels, the dipole and the work may therefore be far from a real surface's, and so may the line-up where the crystals hardly bond."]}, "run_times": ["structure search with the learned potential PET-MAD and D3 (122 atoms): 508 s on 16 vCPUs (AMD EPYC).", "r²SCAN+rVV10 potentials and edges of a bulk crystal in our DFT code (20 atoms): 5 s on 16 vCPUs (AMD EPYC).", "HSE06 band edges of a bulk crystal in our DFT code (20 atoms): 28 s on 16 vCPUs (AMD EPYC).", "r²SCAN+rVV10 potentials and edges of a bulk crystal in our DFT code (4 atoms): 4 s on 16 vCPUs (AMD EPYC).", "HSE06 band edges of a bulk crystal in our DFT code (4 atoms): 7 s on 16 vCPUs (AMD EPYC).", "r²SCAN+rVV10 relaxation of a slab in our DFT code, 4 runs (70 to 122 atoms): 175 to 2,835 s each on 16 vCPUs (AMD EPYC, Intel Xeon).", "r²SCAN+rVV10 single point of a slab in our DFT code, 4 runs (70 to 122 atoms): 38 to 710 s each on 16 vCPUs (AMD EPYC, Intel Xeon).", "r²SCAN+rVV10 relaxation of a slab in our DFT code (52 atoms): 42 s on 16 vCPUs (AMD EPYC).", "r²SCAN+rVV10 single point of a slab in our DFT code (52 atoms): 40 s on 16 vCPUs (Intel Xeon)."]}